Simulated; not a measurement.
{"film": "amorphous In–Ga–Zn oxide (In:Ga:Zn = 2:3:1)", "defect": "one added F", "series": "Added F atoms in amorphous In–Ga–Zn oxide (In:Ga:Zn = 2:3:1), from site to site", "method": "Plane-wave PAW DFT in our DFT code, at the one k-point (¼, ¼, ¼) and at the film's own fixed lattice. r²SCAN found the structures, with the middle of a smooth cutoff at 330 eV in the searches and then at 540 eV. HSE06, DD-PBE0 and HISS are single points at those structures, at 510 eV. DD-PBE0 has 1/ε∞ = 0.282 of exact exchange, by the film's calculated ε∞, and HISS is a double range-separated hybrid. An even number of electrons was relaxed without spin, and then tested for a lower magnetic state in r²SCAN, but not in the hybrids. \"HSE06, relaxed\" is no single point, but has each structure converged again in HSE06. At each charge DFT relaxed starting structures about the site. Where a first round of those gave a form of the wanted sort, with an even number of electrons, a learned potential proposed more. The lowest form of that sort was taken, which needn't be the lowest in the cell. Where hops were searched, it then settled, step by step, into any lower minimum that it reaches with its charge kept, either over less than 0.2 eV or, if that minimum is no hop away, by a way no higher than its lowest hop. The film wasn't annealed about it. Only the ion F⁻ was searched, between the film's atoms or in the place of an O that it pushes out. The first starts lay within about 3.5 Å of the chosen O, and were followed wherever they relaxed to. A hop moves the defect by over 1.5 Å, or changes which anions are bonded to each other. It keeps its charge all the way, and in r²SCAN has a barrier back of at least 0.15 eV. Ways on which the charge leaves for a band weren't aimed at, and don't count. A move of under 2.5 Å counts only if the ion both loses a metal and gains one. Changing places with an O was hardly searched. A hop may only cross the void that it's in, and leaving that can take several times as much, so the lowest doesn't show how mobile it is. A hop's barrier is r²SCAN's highest saddle over the start, with no zero-point energy or correction for images. Where it has several, those within 0.1 eV of that one were tested too, and some lower ones, as where its prefactor is large. Its rate adds the waiting time over any of them that lengthens the wait by a quarter or more in some method. An untested one may still be the slowest. A rate is along that one way, and counts no time in any minimum but the start. A hop's end may fall further. A single hop may be undone, so these aren't the activation energies of diffusion. Climbing-image nudged elastic bands (NEBs) ran towards the likeliest neighbouring minima. A saddle was sought at each hump, and any that converged was relaxed down both sides, until saddles, or NEBs with no hump, joined the two ends, or a few rounds had run. The lowest hops found are given, with each sort of end in turn. Rates are from harmonic transition-state theory with quantum modes and no thermal expansion, times Skodje and Truhlar's tunnelling factor for a parabolic barrier. A prefactor is one saddle's rate divided by exp(−barrier/kT), so it includes the zero-point energy, which the barrier leaves out. Every method's rate has r²SCAN's prefactor, in which any other mode within 15 cm⁻¹ of zero counts as 15. The modes are the whole cell's, at the lower cutoff. Structures and charges are r²SCAN's. A way that was still unjoined after a few rounds of NEBs was dropped, unless those put it under every joined hop, in which case more were run. In, Ga and Zn count as bonded to O, F or N within 2.65, 2.35 and 2.5 Å, and to Cl within 0.35 more. Two anions are bonded within 2.1 Å, or 2.3 with Cl. A metal's count of O leaves out an added O₂. Its bond to O is broken or made if it passes that length by 0.15 Å on both sides.", "film's_making": "The film is modelled by 8 cubic, periodic and stoichiometric cells of 174 atoms, with no surface and no hydrogen of their own. A learned potential cooled each from a melt, at 10 K/ps from 1,900 to 700 K, at no pressure. r²SCAN relaxed the cells to zero pressure, though a cube keeps a shear stress of about 1 GPa, and aged them: it put a vacancy (neutral, and +2) or a proton at each O, or a hydride beside each metal atom, relaxed, undid that and relaxed again, and kept any form that was over 0.04 eV lower with no O–O or metal–metal bond. A wider search can still find lower ones. A sputtered or ALD film isn't made so, and its structure may differ.", "known_errors": "At 14 sites of seven such defects in two compositions, r²SCAN's search was repeated with about twice the starts and paths. Two, of F and Cl in an O's place, found lower starts and hadn't ended. Of the others' 14 lowest barriers, eight stayed within 0.05 eV, and six fell, by 3 to 23%, so a lower hop is often missed. Converged again in cells four times as large, in r²SCAN at the lower cutoff, 13 barriers moved by 0.06 eV (root mean square; 4% of their mean), and one of them by about 20%. Another, which moves 26 atoms, didn't converge there. At the same structures, 94 r²SCAN barriers, none of them O₂'s, differed in VASP by 0.05 eV (root mean square; 4% of their mean), and the oxide ion's by 9%. Against the RPA at the same structures, 131 barriers of F, Cl, N₂ and the oxide ion differed by 8% in r²SCAN, 4% in HSE06, 5% in DD-PBE0 and 14% in HISS (root mean squares, over their mean of 1.3 eV). These defects' prefactors weren't tested, and nor was the harmonic approximation.", "lab_check": "We know of no measured barrier or rate that is surely this defect's, so these values are unchecked.", "cell": {"atoms": "In24 Ga36 Zn12 O102", "side_Å": 12.92, "film's_density_g/cm³": 5.81}, "site": "cell 8, site 117, an O that was chosen at random, apart from its cell's others", "charges": [{"charge": "−1", "start": {"it_is": "a fluoride ion", "its_anions": [{"atom": "F", "its_metals_(and_how_many_O_each_has)": "In at 2.08 Å (6 O), In at 2.14 Å (5 O), In at 2.63 Å (6 O)", "Bader_charge_e": -0.8}]}, "search": "21 relaxations at neighbouring places, 22 NEBs and 14 saddles, some of which may be the same", "hops": [{"hop": "F moves to another place", "its_move_Å": 4.6, "its_metals": {"kept": "none", "lost": "In3", "gained": "InGaZn"}, "saddles_on_the_way": 1, "film's_change": {"furthest_move": "F by 4.60 Å", "move_over_0.5_Å": "1 F, 5 O and 2 Zn", "bonds_broken": "1 In–O, 1 Ga–O and 5 Zn–O", "bonds_made": "2 In–O, 2 Ga–O and 2 Zn–O"}, "saddle": {"its_unstable_mode_moves_most": "F", "its_anions": [{"atom": "F", "its_metals_(and_how_many_O_each_has)": "Ga at 2.06 Å (4 O), Ga at 2.12 Å (4 O), In at 2.22 Å (4 O), Zn at 2.43 Å (4 O)", "Bader_charge_e": -0.82}], "atoms_within_3.5_Å_of_the_moving_F_xyz": "F 0.00 0.00 0.00; Ga -1.35 -1.27 -0.91; Ga 1.93 0.65 0.61; In -1.35 1.63 0.65; O 0.63 1.74 1.47; Zn 0.20 -1.53 1.88; O -2.22 0.44 -1.01; O 0.31 -2.00 -1.47; O -1.54 -1.90 0.82; O 2.35 0.02 -1.11; O 2.08 -0.87 1.61; Ga 1.27 -0.62 -2.48; O -2.39 0.56 2.12; O -0.46 -0.36 -3.27; Ga 1.38 -3.06 -0.42", "imaginary_wavenumber_cm⁻¹": 89}, "end": {"it_is": "a fluoride ion", "its_anions": [{"atom": "F", "its_metals_(and_how_many_O_each_has)": "Zn at 1.96 Å (3 O), Ga at 2.03 Å (4 O), In at 2.47 Å (6 O)", "Bader_charge_e": -0.81}]}, "end_over_the_start_eV": {"r²SCAN": 0.7, "HSE06": 0.66, "DD-PBE0": 0.66, "HISS": 0.64, "HSE06, relaxed": 0.66}, "barrier_eV": {"r²SCAN": 1.08, "HSE06": 1.1, "DD-PBE0": 1.12, "HISS": 1.23, "HSE06, relaxed": 1.1}, "barrier's_range_across_methods": {"eV": 0.14, "percent_of_their_mean": 13}, "zero-point_change_eV": -0.04, "rates": {"100 °C": {"prefactor_THz": 69.0, "log10_of_the_rate_per_second": {"r²SCAN": -0.8, "HSE06": -1.0, "DD-PBE0": -1.3, "HISS": -2.8, "HSE06, relaxed": -1.0}, "range_in_decades": 2.0}, "250 °C": {"prefactor_THz": 62.0, "log10_of_the_rate_per_second": {"r²SCAN": 3.3, "HSE06": 3.2, "DD-PBE0": 3.0, "HISS": 1.9, "HSE06, relaxed": 3.2}, "range_in_decades": 1.4}, "400 °C": {"prefactor_THz": 59.0, "log10_of_the_rate_per_second": {"r²SCAN": 5.6, "HSE06": 5.6, "DD-PBE0": 5.4, "HISS": 4.6, "HSE06, relaxed": 5.5}, "range_in_decades": 1.1}}}, {"hop": "F changes places with an O", "its_move_Å": 2.89, "its_metals": {"kept": "In", "lost": "In2", "gained": "In"}, "saddles_on_the_way": 1, "film's_change": {"furthest_move": "F by 2.89 Å", "move_over_0.5_Å": "1 F and 1 O", "bonds_broken": "1 Ga–O", "bonds_made": "2 In–O"}, "saddle": {"its_unstable_mode_moves_most": "F", "its_anions": [{"atom": "F", "its_metals_(and_how_many_O_each_has)": "In at 2.25 Å (5 O), In at 2.33 Å (5 O)", "Bader_charge_e": -0.82}], "atoms_within_3.5_Å_of_the_moving_F_xyz": "F 0.00 0.00 0.00; In -1.26 -1.85 -0.20; In 0.76 -0.20 2.19; O -0.20 -1.88 1.56; O -0.59 -1.17 -2.11; O 1.07 1.77 1.37; Ga -0.36 0.66 -2.46; Ga -0.16 2.70 0.10; O 0.52 2.12 -1.61; O -1.79 1.95 0.65; In 1.38 -1.86 -1.77; Ga -2.87 1.05 -0.60; O 2.86 -1.19 -0.40; O -3.09 -0.75 -0.04; O -2.04 1.51 -2.22; Zn 2.94 1.61 0.81", "imaginary_wavenumber_cm⁻¹": 94}, "end": {"it_is": "a fluoride ion", "its_anions": [{"atom": "F", "its_metals_(and_how_many_O_each_has)": "In at 2.08 Å (6 O), In at 2.23 Å (5 O)", "Bader_charge_e": -0.79}]}, "end_over_the_start_eV": {"r²SCAN": 0.22, "HSE06": 0.25, "DD-PBE0": 0.25, "HISS": 0.26, "HSE06, relaxed": 0.24}, "barrier_eV": {"r²SCAN": 1.51, "HSE06": 1.43, "DD-PBE0": 1.45, "HISS": 1.51, "HSE06, relaxed": 1.42}, "barrier's_range_across_methods": {"eV": 0.09, "percent_of_their_mean": 6}, "zero-point_change_eV": 0.0, "rates": {"100 °C": {"prefactor_THz": 34.0, "log10_of_the_rate_per_second": {"r²SCAN": -6.9, "HSE06": -5.8, "DD-PBE0": -6.0, "HISS": -6.9, "HSE06, relaxed": -5.7}, "range_in_decades": 1.2}, "250 °C": {"prefactor_THz": 37.0, "log10_of_the_rate_per_second": {"r²SCAN": -1.0, "HSE06": -0.2, "DD-PBE0": -0.4, "HISS": -1.0, "HSE06, relaxed": -0.1}, "range_in_decades": 0.8}, "400 °C": {"prefactor_THz": 39.0, "log10_of_the_rate_per_second": {"r²SCAN": 2.3, "HSE06": 2.9, "DD-PBE0": 2.7, "HISS": 2.3, "HSE06, relaxed": 2.9}, "range_in_decades": 0.7}}}], "barriers_of_the_other_hops_that_were_found,_in_r²SCAN_at_the_lower_cutoff_eV": [1.72, 2.31, 2.5, 2.66]}], "note_on_the_runs": "A run of rough relaxations has up to four, with the time of all and the steps of the longest.", "run_times": ["rough r²SCAN relaxations of a search, in our DFT code, 6 runs (175 atoms): 146 to 986 s each on 4 vCPUs (AMD EPYC, Intel Xeon).", "rough r²SCAN bands, with their saddles and descents, in our DFT code, 22 runs (175 atoms): 558 to 4,639 s each on 4 vCPUs (AMD EPYC, AMD EPYC 9755, Intel Xeon).", "r²SCAN saddle search and single point, in our DFT code, 2 runs (175 atoms): 305 to 343 s each on 8 vCPUs (AMD EPYC, AMD EPYC 9755).", "single points in HSE06, DD-PBE0, HISS, with the search for lower states, in our DFT code, 4 runs (175 atoms): 40 to 44 s each on one H100.", "HSE06 saddle search and single point, in our DFT code, 2 runs (175 atoms): 32 to 37 s each on one H100.", "r²SCAN relaxation and single point, in our DFT code, 2 runs (175 atoms): 268 to 269 s each on 8 vCPUs (AMD EPYC).", "HSE06 relaxation and single point, in our DFT code, 2 runs (175 atoms): 23 to 24 s each on one H100.", "the whole cell's rough r²SCAN force constants, by finite differences, in our DFT code, 3 runs (175 atoms): 217 to 244 s each on one H100."]}